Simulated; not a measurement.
{"reaction": "Al(CH3CH(CH3)O)(CH3)2 + CF3 → Al(CH3CH(CH2)O)(CH3)2 + CHF3", "what": "Abstraction in the gas: CF3 takes H from C.", "abbreviations": {"CH3CH(CH3)O": "isopropoxide"}, "about": "One reaction of two uncharged molecules in the gas. The first is a precursor for atomic layer or chemical vapour deposition, a fragment of one or the product of its earlier exchanges, and the other a co-reactant, etchant, by-product or radical that it may meet. Such reactions run where doses overlap, and are only analogues of those on a surface. The reaction was listed by rule, so the same pair may react faster in another way, and its molecules may never have been made. Each is taken as a monomer, though some, such as BH3 and many of Al's, dimerise. Formulas show which atoms are joined, and no multiple bonds.", "method": {"program": "PySCF 2.15.1, in Gaussian basis sets with density fitting. Elements beyond Kr have scalar-relativistic core potentials, and lighter ones no relativity.", "search": "The learned potential OrbMol-v2 searched each molecule's shapes, conformers and spins. It sought the path from random guesses with the bonds half made, and by drawing the free molecules together, and followed each saddle down on both sides. Isomers of one complex are taken to interconvert freely.", "structures": "The lowest few forms of each molecule and the lowest path's saddles were relaxed in ωB97X-D3(BJ), in def2-TZVP with def2-SVP on C and H. So were that path's intermediates, and the reactants' complex and the deepest one where the potential binds them by over 34 kJ/mol, in one whole spin. That functional also gave the harmonic vibrations (by finite differences), the dipoles, the Mayer bond orders and the Hirshfeld charges, whose free atoms are spherical, spin-restricted Hartree–Fock ones.", "energies": "Single points on those structures in def2-TZVPD, with no counterpoise correction. ωB97M-V is the main method, and each molecule has the spin that is lowest in it. Open shells are unrestricted, and so is a singlet saddle, pair's complex or molecule with a partly filled d shell, where ωB97X-D3(BJ) finds that lower. Those states were tested for stability only in that functional, from which the others start. The d⁰ molecules of Cr, Ru and Os were tested too, unless a doubt says otherwise, but are taken as open shells only where all four functionals prefer that by 8 kJ/mol or more, since exact exchange favours it. Other singlet molecules are restricted and untested. r²SCAN has no exact exchange, and usually puts barriers too low. Spin–orbit coupling is left out, but for the levels of free O, OH and halogen atoms, which are from separate first-order PBE0 runs in our DFT code.", "CCSD(T)": "On restricted Hartree–Fock orbitals with a frozen core, in def2-TZVPP, plus MP2's change on going to def2-QZVPP. It isn't extrapolated to a complete basis. Transition metals' outer s and p shells, and the d shells of Ga to Br and In to I, are correlated in these valence bases with no counterpoise correction, which overbinds their saddles and complexes (by up to 26 kJ/mol, or 39%, in a few tests in MP2).", "thermal_terms": "Ideal gases at 1 bar, of rigid rotors with unscaled harmonic vibrations, each in one conformer. The entropy of modes under about 100 cm⁻¹ is damped by Grimme's formula. All the methods share these terms.", "rates": "Transition-state theory from the free reactants over each saddle, with Eckart's tunnelling. That is in series with their meeting, as hard spheres 5 Å across, and with the products' parting, by detailed balance with such a meeting (or for a single product, with its falling apart at kT/h). They're forward rates, in the limit of high pressure, with any complex in a steady state. An error of 10 kJ/mol changes one eightfold at 300 °C. The shared entropies' error can be tenfold too, and isn't in the spread."}, "known_errors": ["Against measurements on small molecules, ωB97M-V missed three of our five marks. Its reaction enthalpies are off by 7 kJ/mol on average (8%) in 27 cases with no transition metal, which passed, and by 20 (24%) in 14 with one, which missed. Its 16 rates of abstraction are off threefold on average, which passed. Its 12 other rates are off twentyfold, and their changes between like cases by 106%, which missed. The worst are its only two of transition metals: Ti(NMe2)4 with NH3 is ten million times too slow, for no known reason, and Fe(CO)4 with H2, which changes spin, 20,000 times too fast. Its 20 activation energies are off by 7 kJ/mol (42%), which missed. In that order CCSD(T), which lacks that Ti case, is off by 6%, 16%, elevenfold, eightfold and 21%. Four more cases have no calculated rate. Nearly all the rates are of silanes and germanes, and none is of Mo, W, Ru, Rh or Ir, nor of an exchange between centres, a silylation, an addition to an oxo or a transfer of O.", "In 47 random cases with a rate, most of them small, a separate search from other random starts gave one over ten times higher in 1 (2%), by 300,000 times, and over ten times lower in 2.", "DFT refines only the potential's lowest saddle for a stage, unless that fails. "], "molecules": {"Al(CH3CH(CH3)O)(CH3)2": {"spin": "singlet", "reacting_bonds": ["C–H 1.10 Å, order 0.97"], "charges_e": ["Al +0.61", "C -0.12"], "dipole_D": 0.99, "symmetry_number": 1}, "CF3": {"spin": "doublet", "dipole_D": 0.29, "symmetry_number": 3}, "Al(CH3CH(CH2)O)(CH3)2": {"spin": "doublet", "charges_e": ["Al +0.60"], "dipole_D": 1.06, "symmetry_number": 1}, "CHF3": {"spin": "singlet", "reacting_bonds": ["C–H 1.10 Å, order 0.99"], "charges_e": ["C +0.21"], "dipole_D": 1.66, "symmetry_number": 3}}, "reaction_enthalpy_at_298_K_kJ_mol": {"ωB97M-V": -16.4, "PW6B95-D3(BJ)": -10.3, "PBE0-D3(BJ)": -10.8, "r²SCAN-D4": -12.0, "CCSD(T)": -16.9, "range": "6.6 kJ/mol, 50% of their mean size", "signs": "agree"}, "of_which_zero_point_kJ_mol": -4.4, "reaction_entropy_at_298_K_J_mol_K": -4.6, "ωB97M-V_reaction_free_energy_at_1_bar_kJ_mol": {"100 °C": -14.8, "200 °C": -14.7, "300 °C": -14.7, "400 °C": -14.8}, "paths": [{"whole_spin": "doublet", "tries": 224, "path": "The lowest found. A lower one may exist.", "stages": [{"saddle_between": "the reactants' complex and the products' complex, by descents on the potential, whose saddle is like this one", "imaginary_mode_cm-1": "1716i", "enthalpy_over_the_free_reactants_at_298_K_kJ_mol": {"ωB97M-V": 21.0, "PW6B95-D3(BJ)": 21.8, "PBE0-D3(BJ)": 17.4, "r²SCAN-D4": 8.8, "range": "13.0 kJ/mol, 75% of their mean size", "signs": "agree"}, "of_which_zero_point_kJ_mol": -11.6, "entropy_at_298_K_J_mol_K": -181.6, "parting": ["C–H 1.30 Å, order 0.60"], "forming": ["C–H 1.41 Å, order 0.45"], "charge_on_the_first_reactants_atoms_e": -0.05, "spin_on_them": 0.52, "structure_Å": "Al 0.00 0.00 0.00; C -1.14 0.37 -1.54; H -1.66 -0.54 -1.88; H -1.92 1.11 -1.29; H -0.58 0.77 -2.40; C -0.33 -1.38 1.33; H 0.56 -1.57 1.95; H -1.14 -1.08 2.02; H -0.64 -2.33 0.86; C 1.90 3.46 0.38; H 0.92 3.78 0.76; H 2.32 4.27 -0.23; H 2.56 3.29 1.24; C 1.75 2.17 -0.43; H 1.07 2.38 -1.28; C 3.08 1.71 -0.98; H 3.52 2.34 -1.77; H 2.84 0.57 -1.55; H 3.81 1.44 -0.20; O 1.21 1.16 0.39; F 1.56 -1.29 -1.31; C 2.50 -0.68 -2.10; F 3.57 -1.47 -2.14; F 1.99 -0.55 -3.32"}], "lowest_complexes_found": [{"what": "the products' complex", "enthalpy_over_the_free_reactants_at_298_K_kJ_mol": {"ωB97M-V": -41.8, "PW6B95-D3(BJ)": -32.4, "PBE0-D3(BJ)": -31.0, "r²SCAN-D4": -37.2, "range": "10.8 kJ/mol, 30% of their mean size", "signs": "agree"}, "entropy_at_298_K_J_mol_K": -157.6, "parting": ["C–H 2.89 Å, order 0.00"], "forming": ["C–H 1.10 Å, order 0.96"], "other_bonds_between_the_two": ["Al–F 2.35 Å, order 0.13"], "charge_on_the_first_reactants_atoms_e": -0.05, "spin_on_them": 0.99}, {"what": "the reactants' complex", "enthalpy_over_the_free_reactants_at_298_K_kJ_mol": {"ωB97M-V": -13.1, "PW6B95-D3(BJ)": -15.3, "PBE0-D3(BJ)": -12.4, "r²SCAN-D4": -19.5, "range": "7.1 kJ/mol, 47% of their mean size", "signs": "agree"}, "entropy_at_298_K_J_mol_K": -165.3, "parting": ["C–H 1.10 Å, order 0.97"], "forming": ["C–H 3.36 Å, order 0.00"], "other_bonds_between_the_two": ["Al–C 2.62 Å, order 0.17"], "charge_on_the_first_reactants_atoms_e": -0.15, "spin_on_them": 0.15}]}], "rates": {"°C": [100, 200, 300, 400], "log10_rate_constant_cm3_per_molecule_and_s": {"ωB97M-V": [-18.1, -17.6, -17.2, -16.9], "PW6B95-D3(BJ)": [-18.2, -17.7, -17.3, -16.9], "PBE0-D3(BJ)": [-17.7, -17.2, -16.9, -16.6], "r²SCAN-D4": [-16.6, -16.4, -16.2, -16.0], "range": [1.6, 1.3, 1.1, 0.9]}, "ωB97M-V_log10_chance_per_collision": [-8.7, -8.2, -7.8, -7.5], "ωB97M-V_limited_at_300_°C_by": "a saddle", "ωB97M-V_tunnelling_factor_at_the_highest_saddle": [5.9, 3.1, 2.2, 1.8]}, "run_times": ["search over shapes, conformers and spins, with the learned potential OrbMol-v2, 4 runs (4 to 20 atoms): 11 to 82 s each on 4 vCPUs (AMD EPYC, Intel Xeon).", "ωB97X-D3(BJ) relaxations and vibrations, and single points in four functionals, in PySCF, 2 runs (19 to 20 atoms): 726 to 1,363 s each on 8 vCPUs (AMD EPYC, Intel Xeon).", "ωB97X-D3(BJ) relaxations and vibrations, and single points in four functionals, in PySCF, 2 runs (4 to 5 atoms): 54 to 77 s each on 4 vCPUs (AMD EPYC).", "search for a reaction's path, with the learned potential OrbMol-v2, 2 runs (24 atoms): 413 to 908 s each on 16 vCPUs (AMD EPYC, Intel Xeon).", "ωB97X-D3(BJ) saddle search and vibrations, and single points in four functionals, in PySCF (24 atoms): 1,759 s on 16 vCPUs (AMD EPYC).", "ωB97X-D3(BJ) relaxation of a complex, its vibrations, and single points in four functionals, in PySCF, 2 runs (24 atoms): 2,057 to 2,369 s each on 16 vCPUs (AMD EPYC).", "CCSD(T) in a triple-zeta basis, and MP2 in that and a quadruple-zeta one, in PySCF (20 atoms): 2,099 s on 16 vCPUs (Intel Xeon).", "CCSD(T) in a triple-zeta basis, and MP2 in that and a quadruple-zeta one, in PySCF, 2 runs (4 to 5 atoms): 69 to 154 s each on 4 vCPUs (AMD EPYC).", "CCSD(T) in a triple-zeta basis, and MP2 in that and a quadruple-zeta one, in PySCF (19 atoms): 10,458 s on 32 vCPUs (AMD EPYC)."]}